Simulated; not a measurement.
{"property": "ideal tensile strength", "host": "MoSi2", "host_structure": "C40", "load": "tension along [2 -1 -1 0]", "series": ["Ideal strengths of C40 MoSi2", "The ideal strength of C40 crystals in tension along [2 -1 -1 0]"], "definition": "The crystal is stretched along [2 -1 -1 0], which is z, with its atoms and the other five stresses relaxed. The x axis is along [0 0 0 1]. The ideal strength is the first peak of the true stress against the engineering strain, along a path that keeps the cell's periodicity and the symmetry that the load leaves. It is an upper bound for a crystal with no defects, and real ones usually fail far below it.", "method": "r²SCAN, PBEsol and RPBE each relaxed the crystal and followed its own path, in VASP 6.6.1 (a patched build), in a cell of 9 atoms with 972 k-points and Methfessel–Paxton smearing of 0.2 eV. All values are from plane waves to 600 eV and the PAW datasets Mo_sv_GW and Si. Stresses were corrected for the basis's Pulay stress. An optimiser of ours relaxed whatever the load's symmetry leaves free, until what was left should change the stress by about 1% or 0.02 GPa, though a point, even the peak, can be some 6% high where the crystal is about to give way. The highest point was then nudged, within that symmetry, and relaxed again more tightly. A fall of under 2% or 0.12 GPa isn't counted as a peak. The peak is the highest calculated point, so its strain can be off by half a step, and its stress can be about 2% low. The runs had no spin, and at the highest stress a start from parallel moments found no lower state. r²SCAN's path was tested near its highest stress, and further back if it was unstable there. The test took the phonons by finite displacements (Phonopy), at the 2 wavevectors of a supercell of 18 atoms with 192 k-points, and long waves in every direction from the elastic constants under that stress. It misses instabilities at other wavevectors, and any that has healed by that strain. Wavevectors are in the conventional cell's reciprocal vectors. There is no spin–orbit coupling, zero-point motion or temperature.", "known_errors": "On the cases calculated so far, the main method missed its check against published measurements, most of them taken from abstracts or at second hand: the limit in tension should be at least the strength of the best whiskers, nanowires and sheets, and was 2.4 times that at the median of 31 axes. But it was over 10% below in 5, mostly fcc metals along [1 1 0], whose measurements are themselves doubtful. Over all, the order was right in 84% of the pairs whose measurements differ by over 30%. In a sample of cases, a finer k-mesh with less smearing moved most peaks by under 1%, but several metals' by up to 7%. Where a curve pauses, the mesh can also decide whether that pause counts as the first peak, and so change the value severalfold. Single points in a second code, our DFT code, on the same structures gave most peak stresses within 2%, and all over 1 GPa within 6%. A metal's first slope is less certain than its peak. ", "doubts": ["Some of these results are doubtful; see the notes after them."], "peak_stress_GPa": {"r2SCAN": 32.0, "PBEsol": 31.3, "RPBE": 27.8}, "agreement": "The methods span 4.2 GPa, or 14% of their mean size.", "strain_at_the_peak_percent": {"r2SCAN": 17.5, "PBEsol": 17.5, "RPBE": 17.5}, "how_the_path_ends": {"r2SCAN, PBEsol and RPBE": "The stress passes through a smooth peak."}, "earlier_instability": "In r²SCAN no tested phonon or long wave is clearly unstable at a strain of 15.0%, where the stress is 98% of its highest.", "peak_stress_over_modulus_under_this_load_r2SCAN": 0.079, "unstrained_crystal": {"space_group": "P6_222 (180)", "conventional_cell_to_which_the_indices_refer": {"r2SCAN": {"a_ang": 4.584, "c_ang": 6.577, "gamma": 120.0}, "PBEsol": {"a_ang": 4.576, "c_ang": 6.57, "gamma": 120.0}, "RPBE": {"a_ang": 4.63, "c_ang": 6.634, "gamma": 120.0}}, "modulus_under_this_load_from_the_elastic_constants_r2SCAN_GPa": 402, "the_same_from_a_parabola_through_the_path's_first_three_points_r2SCAN_GPa": 403, "structure_r2SCAN": {"cell_ang": [[0.0, 0.0, 4.584], [0.0, -3.97, -2.292], [6.577, 0.0, 0.0]], "atoms_ang": ["Mo 3.288 0.000 2.292", "Mo 1.096 -1.985 -1.146", "Mo 5.480 -1.985 1.146", "Si 3.288 -1.301 0.000", "Si 1.096 -3.320 1.166", "Si 5.480 -3.320 -1.166", "Si 3.288 -2.669 2.292", "Si 1.096 -0.650 1.126", "Si 5.480 -0.650 3.458"]}}, "path_r2SCAN": {"columns": ["strain_percent", "stress_GPa", "energy_meV_per_atom", "volume_change_percent", "strain_along_x_percent", "strain_along_y_percent", "the_Si–Si_bond_that_stretches_most_ang"], "rows": ["0.0 | -0.02 | 0.0 | 0.0 | 0.0 | 0.0 | 2.67", "1.0 | 3.86 | 1.6 | 0.6 | -0.3 | -0.1 | 2.69", "2.5 | 9.15 | 9.7 | 1.6 | -0.7 | -0.2 | 2.723", "5.0 | 16.4 | 36.3 | 3.3 | -1.3 | -0.3 | 2.779", "7.5 | 22.3 | 75.9 | 5.0 | -1.9 | -0.4 | 2.836", "10.0 | 26.7 | 125.7 | 6.8 | -2.5 | -0.4 | 2.896", "12.5 | 29.8 | 182.6 | 8.6 | -3.1 | -0.4 | 2.957", "15.0 | 31.5 | 243.9 | 10.3 | -3.8 | -0.3 | 3.021", "17.5 | 32.0 | 306.9 | 11.9 | -4.5 | -0.3 | 3.079", "20.0 | 31.6 | 369.6 | 13.4 | -5.3 | -0.2 | 3.144", "22.5 | 30.2 | 429.9 | 14.9 | -6.2 | 0.0 | 3.197"]}, "tests_of_stability_r2SCAN": {"columns": ["strain_percent", "lowest_phonon", "stiffness_of_the_softest_long_wave_GPa"], "rows": ["15.0 | 0.35 THz at q = (0, 0, 0.5) | 28.1"]}, "path_PBEsol_strain_percent_and_stress_GPa": "0.0 0.01; 1.0 3.84; 2.5 9.0; 5.0 16.2; 7.5 22.0; 10.0 26.3; 12.5 29.2; 15.0 30.8; 17.5 31.3; 20.0 31.0; 22.5 29.9", "path_RPBE_strain_percent_and_stress_GPa": "0.0 0.0; 1.0 3.43; 2.5 8.04; 5.0 14.5; 7.5 19.7; 10.0 23.5; 12.5 26.0; 15.0 27.4; 17.5 27.8; 20.0 27.5; 22.5 26.3", "at_the_highest_stress_r2SCAN": {"space_group": "C222 (21)", "stresses_xx_yy_zz_yz_xz_xy_GPa_tension_positive": [0.01, 0.0, 32.0, 0.0, 0.0, 0.0], "bonds_in_the_cell_with_their_lengths_unstrained_and_here_ang": ["2 Si–Si: 2.67 to 3.08", "4 Mo–Si: 2.67 to 3.07", "4 Mo–Si: 2.64 to 3.02", "4 Mo–Si: 2.64 to 2.96", "2 Si–Si: 2.67 to 2.97", "2 Si–Si: 2.60 to 2.85", "1 Si–Si: 2.60 to 2.72", "5 more sets", "4 Mo–Si: 2.57 to 2.51", "2 Mo–Si: 2.67 to 2.60", "2 Si–Si: 2.55 to 2.47"], "structure": {"cell_ang": [[0.0, 0.0, 5.386], [0.0, -3.959, -2.693], [6.278, 0.0, 0.0]], "atoms_ang": ["Mo 3.139 0.000 2.693", "Mo 1.038 -1.980 -1.347", "Mo 5.241 -1.980 1.347", "Si 3.139 -1.359 0.000", "Si 1.066 -3.340 1.409", "Si 5.212 -3.340 -1.409", "Si 3.139 -2.600 2.693", "Si 1.066 -0.619 1.284", "Si 5.212 -0.619 4.102"]}}, "notes_on_the_results": {"doubts": ["This crystal was treated as a metal, though r²SCAN gives it a gap of about 0.2 eV, so no hybrid was run."]}, "run_times": ["r²SCAN relaxation of the crystal, in VASP (9 atoms): 336 s on 32 vCPUs (AMD EPYC).", "r²SCAN relaxations along the path, in VASP (9 atoms): 1,453 s on 32 vCPUs (AMD EPYC).", "r²SCAN single point at the peak, and a trial of moments, in VASP (9 atoms): 292 s on 32 vCPUs (AMD EPYC).", "r²SCAN phonons and stiffness of the unstrained crystal, in VASP (36 atoms): 5,194 s on 32 vCPUs (AMD EPYC).", "r²SCAN phonons and stiffness of the strained crystal, in VASP (18 atoms): 4,034 s on 32 vCPUs (AMD EPYC).", "PBEsol relaxation of the crystal, in VASP (9 atoms): 80 s on 32 vCPUs (AMD EPYC).", "PBEsol relaxations along the path, in VASP (9 atoms): 853 s on 32 vCPUs (AMD EPYC).", "RPBE relaxation of the crystal, in VASP (9 atoms): 117 s on 32 vCPUs (Intel Xeon).", "RPBE relaxations along the path, in VASP (9 atoms): 1,031 s on 32 vCPUs (AMD EPYC)."]}